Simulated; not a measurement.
{"material": "I4/mmm Hf₃Te₂(001) on R-3 ZnGeO₃(0001)", "family": "metals on semiconductors and insulators", "design": {"substrate": "ZnGeO3", "film": "Hf3Te2", "fit": 1}, "method": "One abrupt interface between two stoichiometric slabs in vacuum, at 0 K, with the film strained to the substrate. Indices are on the axes of each space group's standard setting. Each crystal was relaxed beforehand in r²SCAN+rVV10 in VASP. The learned potential PET-MAD ranked its faces and endings, and with D3 chose the arrangement, and but for magnetic metals and some other magnets set the film's thinning and inner displacements and each slab's far face, which DFT holds as they are. r²SCAN+rVV10 in our DFT code (PAW, 480 eV, dipole correction) relaxed up to 6 Å on each side of the interface, and the same atoms of each slab alone, for up to three pairs of endings. The values are those of the pair with the highest work of separation less the cost of its two cuts, which is the potential's less what the bare slabs gain in DFT. Band edges are those of the unstrained bulk crystals in HSE06, plus any spin–orbit shift from r²SCAN in VASP, lined up by the atoms' potentials in each slab's middle, and followed to the interface along any field there.", "check_against_measurements": {"summary": "The barriers were compared with published measurements on 249 pairs, whatever face was measured and with a pair's two barriers related by its measured gap, and were 0.45 eV off for electrons and 0.53 for holes (root mean square), with the largest misses on wide gaps. Their differences between two substrates under one metal beat predicting none, though for electrons only narrowly without the gaps of over 5 eV, but those between two metals on one substrate didn't: they were 0.44 eV off against 0.38, though 70% of those measured at 0.2 eV or more had the right sign. The works were compared with those of 62 pairs, mostly from liquid drops on ceramics or glass and then raised by 28% (the median by which the solid metals' calculated surface energies exceed their liquids' measured surface tensions), and were 0.76 J/m² too high on average, most of all on nitrides, SiC and diamond, and their differences were worse than predicting none (1.04 against 0.54 J/m²). The dipole is unchecked. Where two metals' barriers were calculated to differ by 0.65 eV or more, the measured difference was typically a third of that, so a ranking of metals is the calculation's, and may not hold in real contacts. The 25 electron barriers that were calculated at 0.6 eV or less, with 1.5 eV or more for holes, were 0.5 eV too low on average. About a fifth of the library was added after this comparison: most of its magnets, ordered alloys and semimetals, every crystal of over 24 atoms, and those with Pr, Nd or a noble gas. Eleven electron barriers with those metals, seven of them Cr's, were then 0.77 eV off, or 0.43 without Cr on BN, which was 2.2 eV too low. Three more were stopped unfinished.", "properties": {"electron barrier": {"bar": "missed, with an error in a change of substrate of 0.63 eV, against a bar of 0.40 and 1.31 for predicting no change", "least_change_taken_as_resolved": "0.65 eV"}, "hole barrier": {"bar": "missed, with an error in a change of substrate of 0.80 eV, against a bar of 0.40 and 1.71 for predicting no change", "least_change_taken_as_resolved": "0.8 eV"}}, "failed": {"a barrier's change between two metals on one substrate": "an error of 0.44 eV, against a bar of 0.40 and 0.38 for predicting no change", "work of separation": "an error in a change of 1.04 J/m², against a bar of 0.45 and 0.54 for predicting no change"}}, "warnings": ["Nothing tests how far the two crystals would react in time, or whether this interface could be grown. Other faces, endings or oxygen contents can give very different values."], "caution": "Some of these results are doubtful; see the notes after them.", "substrate": {"formula": "ZnGeO3", "space_group": "R-3", "lattice_lengths_A": [4.965, 4.965, 13.788], "face": "(0001)", "cells_in_the_ending": 1, "outer_planes_before_relaxing": "Zn, O₃ at 0.8 Å, Ge₂ at 1.8 Å, O₃ at 2.9 Å", "on_the_relaxed_bare_face": "each element's outermost atom lies at a depth of 0.0 Å for Zn, 0.3 Å for O and 1.2 Å for Ge", "hse06_gap_eV": 4.46, "r2scan_rvv10_gap_without_spin_orbit_coupling_eV": 3.2, "spin_orbit_coupling_included": true, "bare_ionisation_energy_eV": 7.71, "bare_electron_affinity_eV": 3.24}, "film": {"formula": "Hf3Te2", "space_group": "I4/mmm", "lattice_lengths_A": [3.68, 3.68, 18.276], "face": "(001)", "cells_in_the_ending": 1, "outer_planes_before_relaxing": "Te, Hf at 1.3 Å", "on_the_relaxed_bare_face": "each element's outermost atom lies at a depth of 0.0 Å for Te and 1.4 Å for Hf", "note": "The lattice lengths are the unstrained crystal's, and the bare levels the strained film's.", "bare_work_function_eV": 4.03}, "fit": "5 cells of Hf₃Te₂(001) on 3 of ZnGeO₃(0001), with [1-10] along [1-210], in 64.1 Å² and 170 atoms; the film is strained by −0.9% and −4.6% in the plane and +2.0% along its normal", "values": {"electron_barrier_eV": 1.4, "hole_barrier_eV": 3.06, "work_of_separation_J_per_m2": 0.51, "shortest_distance_across_A": 2.83, "interface_dipole_eV": -0.61}, "standard_errors": {}, "definitions": {"electron_barrier_eV": "The substrate's conduction edge less the Fermi level.", "hole_barrier_eV": "The Fermi level less the substrate's valence edge.", "work_of_separation_J_per_m2": "The energy to part the interface into two relaxed slabs, with the film still strained.", "shortest_distance_across_A": "The shortest distance between an atom of the substrate and one of the film.", "interface_dipole_eV": "How far joining raises the film's levels against the substrate's, from where a common vacuum level puts them."}, "search": ["the learned potential PET-MAD, with D3's dispersion, relaxed 32 placings, and has a work of separation of 0.54 J/m² for this one", "ZnGeO₃ ends, before relaxing and in one cell of its face, in Zn, O₃ at 0.8 Å, Ge₂ at 1.8 Å, O₃ at 2.9 Å", "Hf₃Te₂ ends, before relaxing and in one cell of its face, in Te, Hf at 1.3 Å"], "other_endings": [], "bonding": "shortest distance across 2.83 Å (Te–Zn, the film's atom first); contacts within 1.17 times their covalent radii and 0.7 Å of both atoms' shortest: Te–Zn 3.1 per nm² at 2.83–2.89 Å", "structure": {"cell_A": [[4.965, 0.0, 0.0], [-2.483, 12.901, 0.0], [0.0, 0.0, 48.0]], "symbols": "Zn O O O Ge Ge O O O Zn Zn O O O Ge Ge O O O Zn Zn O O O Ge Ge O O O Zn Zn O O O Ge Ge O O O Zn Zn O O O Ge Ge O O O Zn Zn O O O Ge Ge O O O Zn Zn O O O Ge Ge O O O Zn Zn O O O Ge Ge O O O Zn Zn O O O Ge Ge O O O Zn Zn O O O Ge Ge O O O Zn Zn O O O Ge Ge O O O Zn Zn O O O Ge Ge O O O Zn Te Hf Hf Hf Te Te Hf Hf Hf Te Te Hf Hf Hf Te Te Hf Hf Hf Te Te Hf Hf Hf Te Te Hf Hf Hf Te Te Hf Hf Hf Te Te Hf Hf Hf Te Te Hf Hf Hf Te Te Hf Hf Hf Te", "substrate_atoms": 120, "positions_from_the_learned_potential_A": [[2.48, 4.3, 6.66], [1.58, 2.68, 6.94], [4.01, 1.6, 6.93], [1.86, 0.02, 6.93], [-0.0, 2.87, 7.89], [2.48, 1.43, 8.05], [0.87, 1.6, 9.04], [3.43, 2.75, 9.04], [0.67, 4.25, 9.04], [2.48, 4.3, 9.86], [0.0, 2.87, 10.76], [4.11, 1.25, 11.55], [1.51, 0.12, 11.55], [1.83, 2.93, 11.55], [2.48, 1.43, 12.45], [2.48, 4.3, 12.75], [3.34, 0.19, 13.66], [0.97, 1.31, 13.66], [3.13, 2.8, 13.66], [-0.0, 2.87, 14.44], [2.48, 1.43, 15.36], [4.11, 4.11, 16.14], [1.51, 2.99, 16.14], [4.32, 1.5, 16.14], [0.0, 0.0, 17.05], [-0.0, 2.87, 17.35], [3.34, 3.05, 18.26], [0.97, 4.18, 18.26], [0.65, 1.37, 18.26], [2.48, 1.43, 19.02], [2.48, 4.3, 19.94], [1.61, 2.71, 20.77], [4.01, 1.56, 20.75], [1.82, 0.05, 20.74], [-0.0, 2.86, 21.75], [2.48, 1.43, 21.89], [0.9, 1.61, 22.86], [3.43, 2.7, 22.88], [0.63, 4.28, 22.88], [2.48, 12.89, 23.23], [0.0, 8.6, 6.66], [-0.91, 6.98, 6.94], [1.53, 5.9, 6.93], [-0.62, 4.32, 6.93], [2.48, 7.17, 7.89], [-0.0, 5.73, 8.05], [3.35, 5.9, 9.04], [0.95, 7.05, 9.04], [3.15, 8.55, 9.04], [0.0, 8.6, 9.86], [2.48, 7.17, 10.76], [1.62, 5.55, 11.55], [3.99, 4.42, 11.55], [-0.65, 7.23, 11.55], [0.0, 5.73, 12.45], [-0.0, 8.6, 12.75], [0.86, 4.49, 13.66], [3.46, 5.61, 13.66], [0.65, 7.1, 13.66], [2.48, 7.17, 14.44], [0.0, 5.73, 15.36], [1.62, 8.41, 16.14], [-0.97, 7.29, 16.14], [1.83, 5.8, 16.14], [2.48, 4.3, 17.05], [2.48, 7.17, 17.35], [0.86, 7.35, 18.26], [-1.51, 8.48, 18.26], [3.13, 5.67, 18.26], [0.0, 5.74, 19.02], [-0.0, 8.6, 19.94], [-0.88, 7.0, 20.76], [1.53, 5.85, 20.76], [-0.67, 4.35, 20.77], [2.48, 7.17, 21.74], [-0.01, 5.74, 21.9], [3.38, 5.93, 22.88], [0.94, 7.02, 22.86], [3.1, 8.57, 22.86], [2.49, 4.3, 23.21], [-2.48, 12.9, 6.66], [1.58, 11.28, 6.94], [-0.95, 10.2, 6.93], [1.86, 8.63, 6.93], [-0.0, 11.47, 7.89], [2.48, 10.03, 8.05], [0.87, 10.2, 9.04], [-1.53, 11.35, 9.04], [0.67, 12.85, 9.04], [-2.48, 12.9, 9.86], [0.0, 11.47, 10.76], [-0.86, 9.85, 11.55], [1.51, 8.72, 11.55], [1.83, 11.53, 11.55], [2.48, 10.03, 12.45], [2.48, 12.9, 12.75], [-1.62, 8.79, 13.66], [0.97, 9.91, 13.66], [-1.83, 11.4, 13.66], [0.0, 11.47, 14.44], [2.48, 10.03, 15.36], [-0.86, 12.71, 16.14], [1.51, 11.59, 16.14], [-0.65, 10.1, 16.14], [0.0, 8.6, 17.05], [-0.0, 11.47, 17.35], [-1.62, 11.65, 18.26], [0.97, 12.78, 18.26], [0.65, 9.97, 18.26], [2.48, 10.04, 19.02], [4.96, 0.01, 19.94], [1.61, 11.3, 20.75], [-0.95, 10.15, 20.75], [1.82, 8.65, 20.75], [0.0, 11.47, 21.74], [2.48, 10.04, 21.89], [0.91, 10.23, 22.86], [-1.53, 11.3, 22.86], [0.62, 12.88, 22.86], [-0.01, 8.62, 23.23], [4.46, 1.84, 41.34], [1.97, 1.84, 39.99], [4.46, 1.84, 38.27], [1.97, 1.84, 36.54], [4.46, 1.84, 35.18], [1.97, 1.84, 32.07], [4.46, 1.84, 30.71], [1.97, 1.84, 28.98], [4.46, 1.85, 27.25], [1.97, 1.84, 25.9], [-0.51, 7.0, 41.34], [1.97, 7.0, 39.99], [-0.51, 7.0, 38.27], [1.97, 7.0, 36.54], [-0.51, 7.0, 35.18], [1.97, 7.0, 32.07], [-0.51, 7.0, 30.71], [1.98, 7.0, 28.99], [-0.51, 7.0, 27.25], [1.98, 7.0, 25.9], [1.97, 4.42, 41.34], [-0.51, 4.42, 39.99], [1.97, 4.42, 38.27], [-0.51, 4.42, 36.54], [1.97, 4.42, 35.18], [-0.51, 4.42, 32.07], [1.97, 4.42, 30.71], [-0.52, 4.42, 28.98], [1.96, 4.42, 27.24], [-0.52, 4.42, 25.89], [-0.51, 12.16, 41.34], [1.97, 12.16, 39.99], [-0.51, 12.16, 38.27], [1.97, 12.16, 36.54], [-0.51, 12.16, 35.18], [1.97, 12.16, 32.07], [-0.51, 12.16, 30.71], [1.97, 12.17, 28.99], [-0.51, 12.17, 27.26], [1.96, 12.14, 25.92], [1.97, 9.58, 41.34], [-0.51, 9.58, 39.99], [1.97, 9.58, 38.27], [-0.51, 9.58, 36.54], [1.97, 9.58, 35.18], [-0.51, 9.58, 32.07], [1.97, 9.58, 30.71], [-0.51, 9.58, 28.98], [1.97, 9.57, 27.26], [-0.52, 9.6, 25.91]], "relaxed_positions_A": [[2.48, 4.3, 6.66], [1.58, 2.68, 6.94], [4.01, 1.6, 6.93], [1.86, 0.02, 6.93], [-0.0, 2.87, 7.89], [2.48, 1.43, 8.05], [0.87, 1.6, 9.04], [3.43, 2.75, 9.04], [0.67, 4.25, 9.04], [2.48, 4.3, 9.86], [0.0, 2.87, 10.76], [4.11, 1.25, 11.55], [1.51, 0.12, 11.55], [1.83, 2.93, 11.55], [2.48, 1.43, 12.45], [2.48, 4.3, 12.75], [3.34, 0.19, 13.66], [0.97, 1.31, 13.66], [3.13, 2.8, 13.66], [0.0, 2.87, 14.44], [2.48, 1.43, 15.36], [4.11, 4.11, 16.14], [1.51, 2.99, 16.14], [4.32, 1.5, 16.14], [0.0, 0.0, 17.05], [0.0, 2.87, 17.35], [3.34, 3.05, 18.26], [0.97, 4.18, 18.26], [0.65, 1.37, 18.26], [2.48, 1.43, 19.02], [2.48, 4.3, 19.95], [1.6, 2.71, 20.77], [4.0, 1.57, 20.75], [1.82, 0.05, 20.74], [-0.01, 2.86, 21.75], [2.47, 1.43, 21.9], [0.89, 1.6, 22.86], [3.42, 2.7, 22.87], [0.63, 4.28, 22.87], [2.47, 12.89, 23.28], [0.0, 8.6, 6.66], [-0.91, 6.98, 6.94], [1.53, 5.9, 6.93], [-0.62, 4.32, 6.93], [2.48, 7.17, 7.89], [-0.0, 5.73, 8.05], [3.35, 5.9, 9.04], [0.95, 7.05, 9.04], [3.15, 8.55, 9.04], [0.0, 8.6, 9.86], [2.48, 7.17, 10.76], [1.62, 5.55, 11.55], [3.99, 4.42, 11.55], [-0.65, 7.23, 11.55], [0.0, 5.73, 12.45], [0.0, 8.6, 12.75], [0.86, 4.49, 13.66], [3.46, 5.61, 13.66], [0.65, 7.1, 13.66], [2.48, 7.17, 14.44], [0.0, 5.73, 15.36], [1.62, 8.41, 16.14], [-0.97, 7.29, 16.14], [1.83, 5.8, 16.14], [2.48, 4.3, 17.05], [2.48, 7.17, 17.35], [0.86, 7.35, 18.26], [-1.51, 8.48, 18.26], [3.13, 5.67, 18.26], [-0.0, 5.74, 19.03], [-0.01, 8.6, 19.96], [-0.88, 6.99, 20.75], [1.52, 5.86, 20.76], [-0.67, 4.35, 20.77], [2.47, 7.18, 21.74], [-0.01, 5.74, 21.91], [3.38, 5.93, 22.87], [0.93, 7.03, 22.86], [3.11, 8.58, 22.85], [2.48, 4.3, 23.21], [-2.48, 12.9, 6.66], [1.58, 11.28, 6.94], [-0.95, 10.2, 6.93], [1.86, 8.63, 6.93], [-0.0, 11.47, 7.89], [2.48, 10.03, 8.05], [0.87, 10.2, 9.04], [-1.53, 11.35, 9.04], [0.67, 12.85, 9.04], [-2.48, 12.9, 9.86], [0.0, 11.47, 10.76], [-0.86, 9.85, 11.55], [1.51, 8.72, 11.55], [1.83, 11.53, 11.55], [2.48, 10.03, 12.45], [2.48, 12.9, 12.75], [-1.62, 8.79, 13.66], [0.97, 9.91, 13.66], [-1.83, 11.4, 13.66], [0.0, 11.47, 14.44], [2.48, 10.03, 15.36], [-0.86, 12.71, 16.14], [1.51, 11.59, 16.14], [-0.65, 10.1, 16.14], [0.0, 8.6, 17.05], [0.0, 11.47, 17.35], [-1.62, 11.65, 18.26], [0.97, 12.78, 18.26], [0.65, 9.97, 18.26], [2.48, 10.04, 19.02], [4.96, 0.01, 19.96], [1.61, 11.3, 20.74], [-0.96, 10.16, 20.74], [1.82, 8.65, 20.74], [-0.0, 11.47, 21.73], [2.48, 10.04, 21.89], [0.91, 10.22, 22.85], [-1.53, 11.31, 22.84], [0.62, 12.88, 22.85], [-0.01, 8.62, 23.28], [4.47, 1.83, 41.46], [1.99, 1.83, 40.11], [4.48, 1.83, 38.39], [1.99, 1.83, 36.66], [4.47, 1.83, 35.3], [1.99, 1.83, 32.19], [4.47, 1.83, 30.83], [1.99, 1.83, 29.08], [4.48, 1.84, 27.34], [2.0, 1.83, 25.97], [-0.49, 6.99, 41.46], [1.99, 6.99, 40.11], [-0.49, 6.99, 38.39], [1.99, 6.99, 36.66], [-0.49, 6.99, 35.3], [1.99, 6.99, 32.19], [-0.49, 6.99, 30.83], [2.0, 6.99, 29.08], [-0.49, 6.99, 27.33], [2.0, 6.99, 25.97], [1.99, 4.41, 41.46], [-0.49, 4.41, 40.11], [1.99, 4.41, 38.39], [-0.49, 4.41, 36.66], [1.99, 4.41, 35.3], [-0.49, 4.41, 32.19], [1.99, 4.41, 30.83], [-0.5, 4.41, 29.08], [1.98, 4.41, 27.33], [-0.5, 4.41, 25.96], [-0.49, 12.15, 41.46], [1.99, 12.15, 40.11], [-0.49, 12.15, 38.39], [1.99, 12.15, 36.66], [-0.49, 12.15, 35.3], [1.99, 12.15, 32.19], [-0.49, 12.15, 30.83], [2.0, 12.15, 29.08], [-0.49, 12.16, 27.33], [1.99, 12.14, 25.97], [1.99, 9.57, 41.46], [-0.49, 9.57, 40.11], [1.99, 9.57, 38.39], [-0.49, 9.57, 36.66], [1.99, 9.57, 35.3], [-0.49, 9.57, 32.19], [1.99, 9.57, 30.83], [-0.49, 9.57, 29.07], [2.0, 9.56, 27.33], [-0.5, 9.58, 25.96]], "largest_force_eV_per_A": 0.024}, "notes_on_the_results": {"known_limit": "Against measurements of liquid metals on crystals with a gap, this method's works of separation did worse than predicting no change. They are those of ideal, clean faces, and can be many times the measured ones, above all on diamond, SiC and nitrides. Our DFT code often warns that a k-mesh, which is shifted off Γ, lacks the crystal's symmetry. For 107 bulk crystals with that warning, the HSE06 gaps were within 0.1 eV of VASP's. Its effect on the slabs is untested. "}, "run_times": ["structure search with the learned potential PET-MAD and D3 (170 atoms): 492 s on 16 vCPUs (AMD EPYC).", "r²SCAN+rVV10 potentials and edges of a bulk crystal in our DFT code (10 atoms): 5 s on 16 vCPUs (AMD EPYC).", "HSE06 band edges of a bulk crystal in our DFT code (10 atoms): 26 s on 16 vCPUs (Intel Xeon).", "r²SCAN+rVV10 relaxation of a slab in our DFT code, 3 runs (50 to 170 atoms): 90 to 949 s each on 16 vCPUs (Intel Xeon).", "r²SCAN+rVV10 single point of a slab in our DFT code (170 atoms): 920 s on 60 vCPUs (Intel Xeon).", "r²SCAN+rVV10 single point of a slab in our DFT code, 2 runs (50 to 120 atoms): 130 to 189 s each on 16 vCPUs (Intel Xeon)."]}